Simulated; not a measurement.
{"material": "F-43m GaP(110) on P2₁2₁2₁ BaSiO₃(001)", "family": "junctions of semiconductors and insulators", "design": {"substrate": "BaSiO3", "film": "GaP", "fit": 1}, "method": "One abrupt interface between two stoichiometric slabs in vacuum, at 0 K, with the film strained to the substrate. Indices are on the axes of each space group's standard setting. Each crystal was relaxed beforehand in r²SCAN+rVV10 in VASP. The learned potential PET-MAD ranked its faces and endings, and with D3 chose the arrangement, and but for magnetic metals and some other magnets set the film's thinning and inner displacements and each slab's far face, which DFT holds as they are. r²SCAN+rVV10 in our DFT code (PAW, 480 eV, dipole correction) relaxed up to 6 Å on each side of the interface, and the same atoms of each slab alone, for up to three pairs of endings. The values are those of the pair with the highest work of separation less the cost of its two cuts, which is the potential's less what the bare slabs gain in DFT. Band edges are those of the unstrained bulk crystals in HSE06, plus any spin–orbit shift from r²SCAN in VASP, lined up by the atoms' potentials in each slab's middle, and followed to the interface along any field there.", "check_against_measurements": {"summary": "The valence offsets were compared with published measurements on 103 pairs, whatever face was measured, and the conduction offsets on 40, many of them derived from measured gaps. They were 0.91 and 0.93 eV off (root mean square). Half of the valence offsets were within 0.38 eV, but 19 missed by over 1 eV, and the worst by 3.9 eV. Sorted afterwards, those with a face that is said to be made neutral by a partly filled plane, or with a warning of a field, did no better than predicting no change, and those with a gap of over 6 eV were about 1.2 eV off. The work and the dipole are unchecked. About a fifth of the library was added after this comparison: most of its magnets, ordered alloys and semimetals, every crystal of over 24 atoms, and those with Pr, Nd or a noble gas.", "properties": {"valence offset": {"bar": "missed, with a mean error in a change of 0.92 eV, against a bar of 0.35 and 1.76 for predicting no change", "least_change_taken_as_resolved": "0.95 eV"}, "conduction offset": {"bar": "missed, with a mean error in a change of 0.70 eV, against a bar of 0.35 and 1.42 for predicting no change", "least_change_taken_as_resolved": "0.95 eV"}}}, "known_limit": "Our DFT code often warns that a k-mesh, which is shifted off Γ, lacks the crystal's symmetry. For 107 bulk crystals with that warning, the HSE06 gaps were within 0.1 eV of VASP's. Its effect on the slabs is untested.", "warnings": ["Nothing tests how far the two crystals would react in time, or whether this interface could be grown. Other faces, endings or oxygen contents can give very different values."], "substrate": {"formula": "BaSiO3", "space_group": "P2_12_12_1", "lattice_lengths_A": [4.569, 5.577, 12.419], "face": "(001)", "cells_in_the_ending": 1, "outer_planes_before_relaxing": "O, Ba at 0.3 Å, SiO at 1.0 Å, O at 1.5 Å", "on_the_relaxed_bare_face": "each element's outermost atom lies at a depth of 0.0 Å for O, 0.3 Å for Ba and 1.1 Å for Si", "hse06_gap_eV": 6.46, "r2scan_rvv10_gap_without_spin_orbit_coupling_eV": 5.34, "spin_orbit_coupling_included": true, "bare_ionisation_energy_eV": 6.37, "bare_electron_affinity_eV": -0.09}, "film": {"formula": "GaP", "space_group": "F-43m", "lattice_lengths_A": [5.434, 5.434, 5.434], "face": "(110)", "cells_in_the_ending": 1, "outer_planes_before_relaxing": "GaP, GaP at 1.9 Å", "on_the_relaxed_bare_face": "each element's outermost atom lies at a depth of 0.0 Å for P and 0.6 Å for Ga", "note": "The lattice lengths are the unstrained crystal's, and the bare levels the strained film's.", "hse06_gap_eV": 2.21, "r2scan_rvv10_gap_without_spin_orbit_coupling_eV": 1.79, "spin_orbit_coupling_included": true, "bare_ionisation_energy_eV": 5.7, "bare_electron_affinity_eV": 3.49}, "fit": "5 cells of GaP(110) on 4 of BaSiO₃(001), with [001] along [010], in 101.9 Å² and 220 atoms; the film is strained by +2.6% and −4.9% in the plane and −0.1% along its normal", "values": {"valence_offset_eV": 3.33, "conduction_offset_eV": -0.92, "work_of_separation_J_per_m2": 0.82, "shortest_distance_across_A": 2.02, "interface_dipole_eV": 2.67, "alignment": "straddling (type I), with the lower conduction edge in GaP and the higher valence edge in GaP"}, "standard_errors": {}, "definitions": {"valence_offset_eV": "The film's valence edge less the substrate's.", "conduction_offset_eV": "The film's conduction edge less the substrate's.", "work_of_separation_J_per_m2": "The energy to part the interface into two relaxed slabs, with the film still strained.", "shortest_distance_across_A": "The shortest distance between an atom of the substrate and one of the film.", "interface_dipole_eV": "How far joining raises the film's levels against the substrate's, from where a common vacuum level puts them."}, "search": ["the learned potential PET-MAD, with D3's dispersion, relaxed 32 placings, and has a work of separation of 0.84 J/m² for this one", "BaSiO₃ ends, before relaxing and in one cell of its face, in O, Ba at 0.3 Å, SiO at 1.0 Å, O at 1.5 Å", "GaP ends, before relaxing and in one cell of its face, in GaP, GaP at 1.9 Å"], "other_endings": [], "bonding": "shortest distance across 2.02 Å (Ga–O, the film's atom first); contacts within 1.17 times their covalent radii and 0.7 Å of both atoms' shortest: Ga–O 3.9 per nm² at 2.02–2.06 Å, P–Ba 4.9 per nm² at 3.06–3.21 Å, Ga–Ba 1.0 per nm² at 3.86 Å", "structure": {"cell_A": [[0.0, 5.577, 0.0], [-18.278, 0.0, 0.0], [0.0, 0.0, 50.4]], "symbols": "O Ba O Si O O Si O Ba O O Ba O Si O O Si O Ba O O Ba O Si O O Si O Ba O O Ba O Si O O Si O Ba O O Ba O Si O O Si O Ba O O Ba O Si O O Si O Ba O O Ba O Si O O Si O Ba O O Ba O Si O O Si O Ba O O Ba O Si O O Si O Ba O O Ba O Si O O Si O Ba O O Ba O Si O O Si O Ba O O Ba O Si O O Si O Ba O Ga P Ga P Ga P Ga P Ga P Ga P Ga P Ga P Ga P Ga P Ga P Ga P Ga P Ga P Ga P Ga P Ga P Ga P Ga P Ga P Ga P Ga P Ga P Ga P Ga P Ga P Ga P Ga P Ga P Ga P Ga P Ga P Ga P Ga P Ga P Ga P Ga P Ga P Ga P Ga P Ga P Ga P Ga P Ga P Ga P Ga P Ga P Ga P Ga P Ga P", "substrate_atoms": 120, "positions_from_the_learned_potential_A": [[-10.24, 2.27, 7.2], [-12.45, 3.79, 7.49], [-10.24, 5.15, 7.99], [-9.94, 1.13, 8.26], [-12.87, 1.17, 8.64], [-10.58, 1.52, 9.77], [-12.21, 1.66, 10.09], [-12.5, 3.23, 10.27], [-10.16, 4.53, 10.94], [-12.55, 0.66, 11.29], [-10.3, 3.43, 13.32], [-12.65, 1.76, 13.65], [-10.31, 0.45, 14.24], [-10.61, 4.47, 14.5], [-12.23, 4.36, 14.87], [-9.95, 4.01, 15.96], [-12.89, 3.89, 16.33], [-12.59, 2.34, 16.59], [-10.37, 1.03, 17.18], [-12.58, 4.94, 17.5], [-10.19, 2.13, 19.54], [-12.46, 3.75, 19.77], [-10.28, 5.1, 20.32], [-9.93, 1.04, 20.67], [-12.86, 0.99, 21.16], [-10.58, 1.5, 22.13], [-12.17, 1.67, 22.52], [-12.48, 3.23, 22.53], [-10.15, 4.51, 23.18], [-12.41, 0.73, 23.83], [-5.67, 2.27, 7.2], [-7.88, 3.79, 7.49], [-5.67, 5.15, 7.99], [-5.37, 1.13, 8.26], [-8.3, 1.17, 8.64], [-6.01, 1.52, 9.77], [-7.64, 1.66, 10.09], [-7.93, 3.23, 10.27], [-5.59, 4.53, 10.94], [-7.98, 0.66, 11.29], [-5.73, 3.43, 13.32], [-8.08, 1.76, 13.65], [-5.74, 0.45, 14.24], [-6.04, 4.47, 14.5], [-7.66, 4.36, 14.87], [-5.38, 4.01, 15.96], [-8.33, 3.89, 16.33], [-8.03, 2.34, 16.59], [-5.8, 1.03, 17.18], [-8.01, 4.94, 17.5], [-5.61, 2.08, 19.6], [-7.91, 3.74, 19.77], [-5.72, 5.04, 20.41], [-5.4, 0.99, 20.74], [-8.33, 1.01, 21.12], [-6.1, 1.44, 22.19], [-7.71, 1.66, 22.53], [-7.98, 3.23, 22.52], [-5.61, 4.44, 23.24], [-8.1, 0.74, 23.8], [-1.1, 2.27, 7.2], [-3.31, 3.79, 7.49], [-1.1, 5.15, 7.99], [-0.8, 1.13, 8.26], [-3.73, 1.17, 8.64], [-1.44, 1.52, 9.77], [-3.07, 1.66, 10.09], [-3.36, 3.23, 10.27], [-1.02, 4.53, 10.94], [-3.41, 0.66, 11.29], [-1.16, 3.43, 13.32], [-3.52, 1.76, 13.65], [-1.17, 0.45, 14.24], [-1.47, 4.47, 14.5], [-3.09, 4.36, 14.87], [-0.81, 4.01, 15.96], [-3.76, 3.89, 16.33], [-3.46, 2.34, 16.59], [-1.23, 1.03, 17.18], [-3.44, 4.94, 17.5], [-0.99, 1.99, 19.84], [-3.34, 3.71, 19.84], [-1.15, 4.96, 20.63], [-0.82, 0.91, 21.0], [-3.8, 0.96, 21.24], [-1.6, 1.3, 22.46], [-3.24, 1.62, 22.66], [-3.41, 3.21, 22.55], [-1.02, 4.27, 23.39], [-3.85, 0.83, 23.94], [-14.8, 2.27, 7.2], [-17.02, 3.79, 7.49], [-14.81, 5.15, 7.99], [-14.51, 1.13, 8.26], [-17.44, 1.17, 8.64], [-15.15, 1.52, 9.77], [-16.78, 1.66, 10.09], [-17.07, 3.23, 10.27], [-14.73, 4.53, 10.94], [-17.12, 0.66, 11.29], [-14.87, 3.43, 13.32], [-17.22, 1.76, 13.65], [-14.88, 0.45, 14.24], [-15.18, 4.47, 14.5], [-16.8, 4.36, 14.87], [-14.52, 4.01, 15.96], [-17.46, 3.89, 16.33], [-17.16, 2.34, 16.59], [-14.94, 1.03, 17.18], [-17.15, 4.94, 17.5], [-14.74, 2.11, 19.55], [-17.06, 3.73, 19.86], [-14.85, 5.09, 20.39], [-14.46, 1.03, 20.69], [-17.53, 0.8, 21.58], [-15.11, 1.55, 22.13], [-16.65, 1.64, 22.71], [-17.05, 3.18, 22.63], [-14.67, 4.48, 23.22], [-16.56, 0.79, 24.09], [-6.58, 4.53, 42.57], [-4.75, 0.15, 43.2], [-4.75, 1.35, 41.15], [-6.58, 2.79, 41.05], [-6.57, 4.16, 39.13], [-4.75, 0.03, 39.17], [-4.75, 1.36, 37.24], [-6.58, 2.79, 37.24], [-6.58, 4.15, 35.32], [-4.75, 0.0, 35.32], [-4.75, 1.36, 33.4], [-6.58, 2.79, 33.4], [-6.58, 4.15, 31.48], [-4.75, 0.0, 31.48], [-4.78, 1.36, 29.53], [-6.59, 2.79, 29.55], [-6.52, 4.1, 27.58], [-4.73, 0.04, 27.56], [-4.5, 1.55, 25.71], [-6.47, 2.77, 25.67], [-10.24, 4.53, 42.57], [-8.41, 0.15, 43.2], [-8.4, 1.35, 41.15], [-10.23, 2.79, 41.05], [-10.23, 4.16, 39.13], [-8.4, 0.03, 39.17], [-8.4, 1.36, 37.24], [-10.23, 2.79, 37.24], [-10.23, 4.15, 35.32], [-8.4, 0.0, 35.32], [-8.4, 1.36, 33.4], [-10.23, 2.79, 33.4], [-10.23, 4.15, 31.48], [-8.4, 0.0, 31.48], [-8.4, 1.31, 29.47], [-10.22, 2.76, 29.55], [-10.23, 4.04, 27.56], [-8.38, 5.49, 27.52], [-8.31, 1.44, 25.67], [-10.24, 2.69, 25.66], [-13.89, 4.53, 42.57], [-12.07, 0.15, 43.2], [-12.06, 1.35, 41.15], [-13.89, 2.79, 41.05], [-13.89, 4.16, 39.13], [-12.06, 0.03, 39.17], [-12.06, 1.36, 37.24], [-13.89, 2.79, 37.24], [-13.89, 4.15, 35.32], [-12.06, 0.0, 35.32], [-12.06, 1.36, 33.4], [-13.89, 2.79, 33.4], [-13.89, 4.15, 31.48], [-12.06, 0.0, 31.48], [-12.05, 1.31, 29.48], [-13.86, 2.79, 29.57], [-13.92, 4.1, 27.61], [-12.07, 5.5, 27.54], [-12.17, 1.44, 25.69], [-13.99, 2.8, 25.71], [-17.55, 4.53, 42.57], [-15.72, 0.15, 43.2], [-15.72, 1.35, 41.15], [-17.55, 2.79, 41.05], [-17.54, 4.16, 39.13], [-15.72, 0.03, 39.17], [-15.71, 1.36, 37.24], [-17.54, 2.79, 37.24], [-17.54, 4.15, 35.32], [-15.72, 0.0, 35.32], [-15.71, 1.36, 33.4], [-17.54, 2.79, 33.4], [-17.54, 4.15, 31.48], [-15.72, 0.0, 31.48], [-15.68, 1.37, 29.56], [-17.52, 2.8, 29.63], [-17.52, 4.24, 27.8], [-15.71, 0.04, 27.63], [-15.92, 1.55, 25.82], [-17.58, 3.1, 25.82], [-2.93, 4.53, 42.57], [-1.1, 0.15, 43.2], [-1.09, 1.35, 41.15], [-2.92, 2.79, 41.05], [-2.92, 4.16, 39.13], [-1.09, 0.03, 39.17], [-1.09, 1.36, 37.24], [-2.92, 2.79, 37.24], [-2.92, 4.15, 35.32], [-1.09, 0.0, 35.32], [-1.09, 1.36, 33.4], [-2.92, 2.79, 33.4], [-2.92, 4.15, 31.48], [-1.09, 0.0, 31.48], [-1.1, 1.43, 29.66], [-2.95, 2.8, 29.61], [-2.94, 4.23, 27.77], [-1.09, 0.06, 27.78], [-1.08, 1.85, 26.37], [-2.84, 3.1, 25.76]], "relaxed_positions_A": [[-10.24, 2.27, 7.2], [-12.45, 3.79, 7.49], [-10.24, 5.15, 7.99], [-9.94, 1.13, 8.26], [-12.87, 1.17, 8.64], [-10.58, 1.52, 9.77], [-12.21, 1.66, 10.09], [-12.5, 3.23, 10.27], [-10.16, 4.53, 10.94], [-12.55, 0.66, 11.29], [-10.3, 3.43, 13.32], [-12.65, 1.76, 13.65], [-10.31, 0.45, 14.24], [-10.61, 4.47, 14.5], [-12.23, 4.36, 14.87], [-9.95, 4.01, 15.96], [-12.89, 3.89, 16.33], [-12.59, 2.34, 16.59], [-10.37, 1.03, 17.18], [-12.58, 4.94, 17.5], [-10.18, 2.15, 19.51], [-12.46, 3.77, 19.81], [-10.27, 5.11, 20.29], [-9.92, 1.05, 20.65], [-12.86, 1.02, 21.14], [-10.57, 1.52, 22.1], [-12.17, 1.68, 22.51], [-12.48, 3.24, 22.54], [-10.14, 4.53, 23.21], [-12.41, 0.71, 23.79], [-5.67, 2.27, 7.2], [-7.88, 3.79, 7.49], [-5.67, 5.15, 7.99], [-5.37, 1.13, 8.26], [-8.3, 1.17, 8.64], [-6.01, 1.52, 9.77], [-7.64, 1.66, 10.09], [-7.93, 3.23, 10.27], [-5.59, 4.53, 10.94], [-7.98, 0.66, 11.29], [-5.73, 3.43, 13.32], [-8.08, 1.76, 13.65], [-5.74, 0.45, 14.24], [-6.04, 4.47, 14.5], [-7.66, 4.36, 14.87], [-5.38, 4.01, 15.96], [-8.33, 3.89, 16.33], [-8.03, 2.34, 16.59], [-5.8, 1.03, 17.18], [-8.01, 4.94, 17.5], [-5.61, 2.09, 19.57], [-7.9, 3.75, 19.8], [-5.71, 5.06, 20.37], [-5.39, 1.01, 20.72], [-8.32, 1.03, 21.1], [-6.09, 1.46, 22.17], [-7.7, 1.67, 22.51], [-7.98, 3.24, 22.52], [-5.61, 4.47, 23.26], [-8.09, 0.72, 23.78], [-1.1, 2.27, 7.2], [-3.31, 3.79, 7.49], [-1.1, 5.15, 7.99], [-0.8, 1.13, 8.26], [-3.73, 1.17, 8.64], [-1.44, 1.52, 9.77], [-3.07, 1.66, 10.09], [-3.36, 3.23, 10.27], [-1.02, 4.53, 10.94], [-3.41, 0.66, 11.29], [-1.16, 3.43, 13.32], [-3.52, 1.76, 13.65], [-1.17, 0.45, 14.24], [-1.47, 4.47, 14.5], [-3.09, 4.36, 14.87], [-0.81, 4.01, 15.96], [-3.76, 3.89, 16.33], [-3.46, 2.34, 16.59], [-1.23, 1.03, 17.18], [-3.44, 4.94, 17.5], [-1.01, 2.0, 19.77], [-3.33, 3.73, 19.87], [-1.14, 4.98, 20.58], [-0.82, 0.93, 20.95], [-3.79, 1.0, 21.21], [-1.59, 1.33, 22.41], [-3.22, 1.65, 22.63], [-3.4, 3.23, 22.54], [-1.01, 4.34, 23.42], [-3.8, 0.83, 23.91], [-14.8, 2.27, 7.2], [-17.02, 3.79, 7.49], [-14.81, 5.15, 7.99], [-14.51, 1.13, 8.26], [-17.44, 1.17, 8.64], [-15.15, 1.52, 9.77], [-16.78, 1.66, 10.09], [-17.07, 3.23, 10.27], [-14.73, 4.53, 10.94], [-17.12, 0.66, 11.29], [-14.87, 3.43, 13.32], [-17.22, 1.76, 13.65], [-14.88, 0.45, 14.24], [-15.18, 4.47, 14.5], [-16.8, 4.36, 14.87], [-14.52, 4.01, 15.96], [-17.46, 3.89, 16.33], [-17.16, 2.34, 16.59], [-14.94, 1.03, 17.18], [-17.15, 4.94, 17.5], [-14.73, 2.12, 19.52], [-17.06, 3.75, 19.89], [-14.84, 5.11, 20.36], [-14.46, 1.05, 20.68], [-17.52, 0.86, 21.5], [-15.11, 1.56, 22.11], [-16.66, 1.66, 22.67], [-17.06, 3.21, 22.61], [-14.66, 4.53, 23.26], [-16.62, 0.79, 24.04], [-6.58, 4.51, 42.56], [-4.75, 0.13, 43.19], [-4.74, 1.33, 41.14], [-6.57, 2.77, 41.04], [-6.57, 4.14, 39.12], [-4.74, 0.01, 39.16], [-4.74, 1.34, 37.23], [-6.57, 2.77, 37.23], [-6.57, 4.13, 35.31], [-4.74, -0.02, 35.31], [-4.74, 1.34, 33.39], [-6.57, 2.77, 33.39], [-6.57, 4.13, 31.47], [-4.74, -0.02, 31.47], [-4.78, 1.34, 29.53], [-6.59, 2.77, 29.53], [-6.52, 4.06, 27.56], [-4.74, 0.02, 27.55], [-4.5, 1.53, 25.71], [-6.47, 2.74, 25.64], [-10.23, 4.51, 42.56], [-8.4, 0.13, 43.19], [-8.4, 1.33, 41.14], [-10.23, 2.77, 41.04], [-10.23, 4.14, 39.12], [-8.4, 0.01, 39.16], [-8.4, 1.34, 37.23], [-10.23, 2.77, 37.23], [-10.23, 4.13, 35.31], [-8.4, -0.02, 35.31], [-8.4, 1.34, 33.39], [-10.23, 2.77, 33.39], [-10.23, 4.13, 31.47], [-8.4, -0.02, 31.47], [-8.4, 1.28, 29.46], [-10.22, 2.74, 29.53], [-10.23, 4.01, 27.54], [-8.39, 5.46, 27.49], [-8.32, 1.4, 25.66], [-10.24, 2.66, 25.63], [-13.89, 4.51, 42.56], [-12.06, 0.13, 43.19], [-12.06, 1.33, 41.14], [-13.88, 2.77, 41.04], [-13.88, 4.14, 39.12], [-12.06, 0.01, 39.16], [-12.05, 1.34, 37.23], [-13.88, 2.77, 37.23], [-13.88, 4.13, 35.31], [-12.06, -0.02, 35.31], [-12.05, 1.34, 33.39], [-13.88, 2.77, 33.39], [-13.88, 4.13, 31.47], [-12.06, -0.02, 31.47], [-12.05, 1.28, 29.47], [-13.86, 2.77, 29.55], [-13.93, 4.05, 27.59], [-12.07, 5.45, 27.51], [-12.16, 1.39, 25.69], [-14.0, 2.74, 25.67], [-17.54, 4.51, 42.56], [-15.72, 0.13, 43.19], [-15.71, 1.33, 41.14], [-17.54, 2.77, 41.04], [-17.54, 4.14, 39.12], [-15.71, 0.01, 39.16], [-15.71, 1.34, 37.23], [-17.54, 2.77, 37.23], [-17.54, 4.13, 35.31], [-15.71, -0.02, 35.31], [-15.71, 1.34, 33.39], [-17.54, 2.77, 33.39], [-17.54, 4.13, 31.47], [-15.71, -0.02, 31.47], [-15.68, 1.34, 29.55], [-17.51, 2.77, 29.61], [-17.53, 4.21, 27.79], [-15.71, 0.01, 27.6], [-15.95, 1.51, 25.8], [-17.59, 3.08, 25.79], [-2.92, 4.51, 42.56], [-1.09, 0.13, 43.19], [-1.09, 1.33, 41.14], [-2.92, 2.77, 41.04], [-2.91, 4.14, 39.12], [-1.09, 0.01, 39.16], [-1.09, 1.34, 37.23], [-2.92, 2.77, 37.23], [-2.92, 4.13, 35.31], [-1.09, -0.02, 35.31], [-1.09, 1.34, 33.39], [-2.92, 2.77, 33.39], [-2.92, 4.13, 31.47], [-1.09, -0.02, 31.47], [-1.09, 1.41, 29.64], [-2.95, 2.78, 29.59], [-2.94, 4.21, 27.76], [-1.09, 0.03, 27.75], [-1.08, 1.84, 26.35], [-2.85, 3.09, 25.74]], "largest_force_eV_per_A": 0.075}, "run_times": ["structure search with the learned potential PET-MAD and D3 (220 atoms): 448 s on 16 vCPUs (Intel Xeon).", "r²SCAN+rVV10 potentials and edges of a bulk crystal in our DFT code, 2 runs (2 to 20 atoms): 3 to 14 s each on 16 vCPUs (AMD EPYC).", "HSE06 band edges of a bulk crystal in our DFT code, 2 runs (2 to 20 atoms): 8 to 12 s each on 16 vCPUs (AMD EPYC, Intel Xeon).", "r²SCAN+rVV10 relaxation of a slab in our DFT code, 3 runs (100 to 220 atoms): 116 to 1,859 s each on 16 vCPUs (AMD EPYC).", "r²SCAN+rVV10 single point of a slab in our DFT code, 3 runs (100 to 220 atoms): 84 to 373 s each on 16 vCPUs (AMD EPYC)."]}